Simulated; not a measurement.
{"formula": "BaPaS3", "space_group": "Pnma", "property": "Bader charges", "method": {"name": "r²SCAN+rVV10, with Bader's analysis of the density", "program": "our DFT code", "known_error": "In our tests on over 100 crystals, our DFT code's and VASP's mean charges of an element differed by 0.01 e in the median, and by about 0.3 e at most, in perchlorates, where our DFT code's match a calculation with all the electrons."}, "notes": ["A Bader charge is not an oxidation state: in a salt it's usually smaller, and in an alloy it also counts how the atoms share the space.", "Our own script averages the atoms' charges, and gives any maximum of the density on a bond between two like atoms of a non-metal or metalloid to those atoms.", "The values leave out spin–orbit coupling.", "The remaining notes are on the crystal's structure and ground state.", "Few compounds of Pa have been made, so a missing competing phase is likelier than usual.", "A partly filled 5f shell has several states in r²SCAN, and a calculation can end in one that is up to 0.1 eV per atom above the lowest, with another gap and another ranking of the magnetic orders.", "r²SCAN puts the filled 5f levels of protactinium too high and the empty ones too low, so the real gap may be much wider than r²SCAN's.", "With spin–orbit coupling a gap in r²SCAN+rVV10 is usually too narrow, so it needn't be nearer the real one than the gap without.", "r²SCAN+rVV10 can choose the wrong magnetic order, or give one to a crystal that really has none."], "caution": "The crystal's structure or ground state is in some doubt; see the notes after the results.", "structure": {"cell": {"a": 7.569, "b": 10.437, "c": 7.254}, "sites": [["Ba", "4c", 0.0647, 0.25, 0.4816], ["Pa", "4a", 0, 0, 0], ["S", "4c", 0.4736, 0.25, 0.5957], ["S", "8d", 0.2008, 0.55, 0.698]], "relaxed_in": "r²SCAN+rVV10", "starting_structure": "a guess, made by putting other elements into another crystal's structure, and relaxing or resizing it with learned potentials"}, "values": {"mean_charges_e": {"Ba": 1.53, "Pa": 2.24, "S": -1.25}, "mean_basin_volumes_Å3": {"Ba": 27.6, "Pa": 20.1, "S": 31.9}}, "ground_state": {"method": "r²SCAN+rVV10", "program": "our DFT code", "energy_above_hull_meV_per_atom": 12, "magnetic_order": "antiferromagnetic"}, "notes_on_the_results": {"notes": ["The remaining notes are on the crystal's structure and ground state.", "The ground state's moments on protactinium are the spins alone, without the orbital moments that spin–orbit coupling brings. The real moments on protactinium, and their order, may be quite different, or they may vanish."]}, "run_times": {"this_property": ["Our DFT code, r²SCAN+rVV10 single point with Bader charges (20 atoms, 72 k-points, spin-polarised): 2.5 min on 16 vCPUs (Intel Xeon)."]}}